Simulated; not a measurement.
{"property": "nucleation of a metal on a surface: a small cluster, flat against heaped", "metal": "Pt", "atoms": 6, "substrate": "Ru(0001), with a quarter layer of O in hcp hollows (2×2)", "series": ["Pt clusters on Ru(0001), with a quarter layer of O in hcp hollows (2×2), by the number of atoms", "Clusters of 6 atoms on Ru(0001), with a quarter layer of O in hcp hollows (2×2), by the metal", "Clusters of 6 Pt atoms, by the substrate"], "slab": "The slab was cut from the bulk crystal, with 4 atomic layers. The lowest 2 are held at the bulk's places. Its cell has 68 atoms.", "method": "Plane-wave PAW DFT, with a dipole correction, a 3×3 k-mesh and 0.15 eV of Gaussian smearing, from which the energies are extrapolated to none. r²SCAN+rVV10 (cutoff 570 eV) chose the structures. RPBE (510 eV) and PBEsol (510 eV) relaxed those again wherever they give a value, with no wider search. All are on r²SCAN+rVV10's lattice. In the DFT code each final energy had a search for lower electronic states with collinear spins, which doesn't try every magnetic order. There is no spin–orbit, zero-point or thermal term, and no vibrations were calculated. The free atom is in each method's lowest state, which needn't be the real atom's.", "search": "The learned potentials PET-MAD-S v1.6.0 and PET-OMat-S v1.0.0 (with D3) and a third one relaxed 510 random, grown and altered starts, and any that split or came within 4.3 Å of its periodic image was dropped. r²SCAN+rVV10 at 450 eV on a 2×2 k-mesh shifted off Γ began to relax 26 of their low structures, and went on with 4, of which 3 had the full settings. A potential also chose some of the relaxations' steps, but every structure here ends on DFT's own forces (at most 0.06 eV/Å, or 0.08 in the other relaxed methods).", "definitions": "A cluster is heaped if an atom sits on top of others, or stands over 1.2 Å above one and clearly further from the slab, so an upright one counts. Any other is called flat, and can be tilted, puckered or even three-dimensional. Either may be a saddle. One under which a bond of the slab has parted counts apart, as reacted. Reactions, alloying and defects weren't searched for. But for their difference, the energies are of the lower of flat and heaped, and a positive binding is a gain.", "known_errors": "This method missed our own marks against measurements. In r²SCAN+rVV10, dimers' binding on metals had a median error of 47% (0.09 eV; always guessing the measured median gives 34%), too strong in 6 of 14, with the right sign in 10 of 11 changes over 0.1 eV. Lone atoms' binding, nearly all on metals, had a median error of 26% (0.53 eV; always guessing the measured median gives 15%), too strong in 21 of 26, with the right sign in 48 of 62 changes over 0.1 eV. Whether the flat cluster of six is the lower gave the observed wetting in 50 of 59 pairs, and wrongly said 'wets' in 9 and 'does not wet' in 0, while guessing that metals alone are wetted gets 50. No nitride, silica or passivated face was among these. A search of twice the effort from another seed, on 25 random pairs of this sort, ended over 0.1 eV lower for 8 of 129 structures and as much higher for 1 (by at most 1.2 eV, or 11% of that one's binding against free atoms). It found 6 forms that the first hadn't, and missed 3. With a denser mesh (and a metal one layer thicker) or a wider sheet, the binding per atom of 12 clusters of four against free atoms moved by at most 0.09 eV (2%). Heaped less flat moved by at most 0.11 eV (10% of its mean size), but for one case whose new search missed the lowest heap, by 2.0 eV.", "doubts": ["Some of these results are doubtful; see the notes after them."], "energies_eV": {"heaped less flat, for the whole cluster (positive if flat is lower)": {"r²SCAN+rVV10": 0.6, "RPBE": 0.13, "PBEsol": 0.61}, "binding per atom, against lone adatoms": {"r²SCAN+rVV10": 0.43, "RPBE": 0.24, "PBEsol": 0.49}, "binding of the last atom, against a lone adatom": {"r²SCAN+rVV10": 0.59, "RPBE": 0.31, "PBEsol": 0.7}, "energy per atom over the bulk metal": {"r²SCAN+rVV10": 0.78, "RPBE": 0.67, "PBEsol": 0.79}, "binding per atom, against free atoms": {"r²SCAN+rVV10": 5.33, "RPBE": 4.16, "PBEsol": 5.63}, "binding against two clusters, of 4 and 2 atoms": {"r²SCAN+rVV10": 0.87, "RPBE": 0.37, "PBEsol": 1.03}, "binding against two clusters, of 3 and 3 atoms": {"r²SCAN+rVV10": 0.65, "RPBE": 0.29, "PBEsol": 0.73}}, "agreement_on_the_sign": {"heaped less flat, for the whole cluster (positive if flat is lower)": "all 3 methods agree", "binding per atom, against lone adatoms": "all 3 methods agree"}, "reacted_over_the_lowest_intact_in_r²SCAN+rVV10_eV": -0.59, "structures_in_r²SCAN+rVV10": {"surface_cell_ang": [[10.79, 0.0], [-5.39, 9.34]], "flat": {"shape": "planar", "raised_atoms": 0, "distances_between_neighbours_ang": [2.56, 2.62, 2.63, 2.63, 2.64, 2.67, 2.69], "each_atom's_nearest_in_the_slab_ang": ["Ru 2.70, Ru 2.71, Ru 2.73, O 3.04, O 3.08", "Ru 2.59, Ru 2.59, Ru 2.75", "Ru 2.61, Ru 2.68, Ru 2.72, O 2.98", "Ru 2.59, Ru 2.61, Ru 2.67, O 2.88, O 2.89", "Ru 2.60, Ru 2.63, Ru 2.64, O 2.91", "Ru 2.62, Ru 2.62, Ru 2.66, O 2.83"], "heights_over_the_clean_slab's_highest_atom_but_H_ang": [1.1, 1.02, 1.04, 0.97, 0.98, 0.98], "largest_move_of_a_slab_atom_but_H_ang": 0.17, "bader_charge_e": -1.08, "atoms'_Hirshfeld_moments_muB": [0.0, 0.0, 0.0, 0.0, 0.0, 0.0], "moment_of_the_cell_muB": 0.0, "work_function_eV": 4.85, "binding_within_the_cluster_lifted_off_and_frozen_eV": 16.15, "binding_of_that_frozen_cluster_to_the_slab_eV": 15.81, "distance_to_its_periodic_image_ang": 4.7, "atoms_from_its_middle_ang": ["Pt -0.66 0.41 0.08", "Pt -1.93 -1.90 0.01", "Pt 0.70 -1.88 0.03", "Pt 3.25 -1.97 -0.04", "Pt -2.02 2.66 -0.04", "Pt 0.66 2.67 -0.03"], "nearest_slab_atoms_ang": ["Ru 2.03 -2.75 -2.19", "Ru -2.01 -0.43 -2.12", "Ru -0.68 -2.71 -2.12", "Ru -3.40 2.03 -2.15", "Ru 3.46 -0.44 -2.16", "Ru 0.64 -0.41 -2.14", "Ru 2.04 2.07 -2.18", "Ru -0.67 1.95 -2.17", "Ru -2.08 4.26 -2.14", "Ru 0.76 4.27 -2.15", "Ru 4.73 -2.65 -2.16", "Ru -3.36 -2.72 -2.19", "O 2.14 0.49 -1.08", "O 4.77 -4.23 -1.01", "O -3.54 0.40 -1.04", "O -0.66 -4.44 -1.02"]}, "heaped": {"shape": "three-dimensional", "raised_atoms": 1, "distances_between_neighbours_ang": [2.56, 2.57, 2.58, 2.58, 2.58, 2.64, 2.7, 2.71], "each_atom's_nearest_in_the_slab_ang": ["Ru 2.55, Ru 2.57, Ru 2.71, O 2.88", "Ru 2.60, Ru 2.64, Ru 2.77", "Ru 2.59, Ru 2.63, Ru 2.66, O 2.94, O 2.97", "Ru 2.60, Ru 2.67, Ru 2.72, O 2.98", "Ru 2.54, Ru 2.57, Ru 2.77", "Ru 4.28"], "heights_over_the_clean_slab's_highest_atom_but_H_ang": [0.98, 1.04, 0.98, 1.02, 1.01, 3.07], "largest_move_of_a_slab_atom_but_H_ang": 0.18, "bader_charge_e": -0.9, "atoms'_Hirshfeld_moments_muB": [0.0, 0.0, 0.0, 0.0, 0.0, 0.0], "moment_of_the_cell_muB": 0.0, "work_function_eV": 4.72, "binding_within_the_cluster_lifted_off_and_frozen_eV": 16.58, "binding_of_that_frozen_cluster_to_the_slab_eV": 14.79, "distance_to_its_periodic_image_ang": 4.6, "atoms_from_its_middle_ang": ["Pt 3.76 0.21 -0.37", "Pt 1.19 0.12 -0.31", "Pt -0.27 -2.15 -0.37", "Pt -1.52 0.17 -0.32", "Pt -2.96 2.31 -0.34", "Pt -0.21 -0.65 1.72"], "nearest_slab_atoms_ang": ["Ru -4.25 1.64 -2.43", "Ru 3.75 1.67 -2.46", "Ru 2.49 -0.63 -2.43", "Ru -1.61 1.68 -2.44", "Ru -1.55 -3.04 -2.44", "Ru 1.04 -3.05 -2.46", "Ru 1.21 1.65 -2.47", "Ru -0.22 -0.66 -2.56", "Ru -2.95 -0.59 -2.45", "Ru 5.15 -0.65 -2.53", "Ru -2.92 4.00 -2.53", "O 5.11 2.57 -1.33", "O -3.05 -2.27 -1.33", "O 2.53 -2.38 -1.35", "O -0.13 2.60 -1.36"]}, "reacted": {"shape": "planar", "distances_between_neighbours_ang": [2.58, 2.62, 2.62, 2.65, 2.67, 2.69, 2.71, 2.71, 2.71], "each_atom's_nearest_in_the_slab_ang": ["Ru 2.58, Ru 2.63, Ru 2.67, O 2.81", "Ru 2.64, Ru 2.64, Ru 2.69", "Ru 2.61, Ru 2.63, Ru 2.64, O 2.87, O 2.98", "Ru 2.61, Ru 2.66, Ru 2.66", "Ru 2.57, Ru 2.60, Ru 2.70, O 2.95", "Ru 2.73, Ru 2.76, Ru 2.78, O 2.98"], "heights_over_the_clean_slab's_highest_atom_but_H_ang": [0.9, 0.99, 0.98, 0.99, 0.99, 1.11], "slab_bonds_parted": {"O–Ru": 2}, "largest_move_of_a_slab_atom_but_H_ang": 2.68, "bader_charge_e": -1.09, "atoms'_Hirshfeld_moments_muB": [0.0, 0.0, 0.0, 0.0, 0.0, 0.0], "moment_of_the_cell_muB": 0.0, "work_function_eV": 5.01, "distance_to_its_periodic_image_ang": 5.5, "atoms_from_its_middle_ang": ["Pt 2.19 0.00 -0.09", "Pt 0.95 -2.27 0.00", "Pt -1.79 2.29 -0.01", "Pt 0.91 2.28 0.00", "Pt -1.76 -2.31 -0.01", "Pt -0.50 0.02 0.12"], "nearest_slab_atoms_ang": ["Ru -0.50 -3.11 -2.11", "Ru 3.57 -0.83 -2.11", "Ru -1.82 -0.80 -2.12", "Ru -3.19 1.66 -2.13", "Ru 2.19 1.64 -2.20", "Ru -0.47 1.57 -2.16", "Ru 0.82 -0.81 -2.19", "Ru 2.21 -3.06 -2.19", "Ru -1.91 3.91 -2.10", "Ru 0.92 3.91 -2.11", "Ru -3.20 -3.08 -2.17", "O 4.88 0.07 -0.89", "O -3.25 0.03 -1.02", "O -0.49 -4.81 -0.99", "O -0.48 4.79 -0.96"]}}, "lone_adatom": {"binding_against_the_free_atom_eV": {"r²SCAN+rVV10": 4.89, "RPBE": 3.92, "PBEsol": 5.14}, "in_r²SCAN+rVV10": {"each_atom's_nearest_in_the_slab_ang": ["Ru 2.56, Ru 2.56, Ru 2.56"], "heights_over_the_clean_slab's_highest_atom_but_H_ang": [0.97], "largest_move_of_a_slab_atom_but_H_ang": 0.06, "bader_charge_e": -0.26, "atoms'_Hirshfeld_moments_muB": [0.0], "moment_of_the_cell_muB": 0.0, "work_function_eV": 4.95}}, "free_atom's_unpaired_electrons": {"r²SCAN+rVV10": 2.0, "RPBE": 2.0, "PBEsol": 2.0}, "bulk_metal_cohesive_energy_eV": {"r²SCAN+rVV10": 6.11, "RPBE": 4.83, "PBEsol": 6.41}, "clean_slab_in_r²SCAN+rVV10": {"work_function_eV": 5.3}, "other_runs": "Those of the lone adatom, the clean slab and the other references are in this pair's record of two atoms, and each smaller cluster's in its own.", "notes_on_the_results": {"doubts": ["With 4, 5 and 6 Pt a learned potential gave a lower structure that came too near its periodic image, such as an endless chain, so a larger cell may hold a lower and longer shape.", "With 2, 4, 5 and 6 Pt a reacted structure lies lower in r²SCAN+rVV10, so the intact ones that the energies use are only metastable.", "The program questioned the state or energy of the flat cluster in r²SCAN+rVV10 (unconfirmed_nonmagnetic_state) and the free atom in PBEsol (fractionally_occupied_shell).", "The clean slab is magnetic in r²SCAN+rVV10, which may be an artefact, and the energies there include whatever of that magnetism the metal quenches."]}, "run_times": ["relaxations with a learned potential, and not DFT, 5 runs (74 atoms): 1 to 30 s each on one shared H100.", "search for a cluster's structures on the learned potential PET-MAD-S v1.6.0 (74 atoms): 397 s on 8 vCPUs (AMD EPYC).", "search for a cluster's structures on the learned potential PET-OMat-S v1.0.0 (74 atoms): 403 s on 8 vCPUs (Intel Xeon).", "r²SCAN+rVV10 points of a first look at a cluster, in the DFT code, 7 runs (74 atoms): 81 to 205 s each on 8 vCPUs (AMD EPYC, AMD EPYC 9755, Intel Xeon).", "r²SCAN+rVV10 points of a first look at a cluster (first steps chosen on PET-OMat-S v1.0.0, corrected to them), in the DFT code, 9 runs (74 atoms): 74 to 243 s each on 8 vCPUs (AMD EPYC, Intel Xeon).", "r²SCAN+rVV10 points of a first look at a cluster (first steps chosen on PET-MAD-S v1.6.0, corrected to them), in the DFT code, 10 runs (74 atoms): 95 to 297 s each on 8 vCPUs (AMD EPYC, AMD EPYC 9755, Intel Xeon).", "r²SCAN+rVV10 points that relax a cluster (first steps chosen on PET-OMat-S v1.0.0, corrected to them), in the DFT code, 2 runs (74 atoms): 245 to 629 s each on 8 vCPUs (AMD EPYC, Intel Xeon).", "r²SCAN+rVV10 points that relax a cluster, with the search for lower states, in the DFT code, 2 runs (74 atoms): 3,473 to 4,726 s each on 16 vCPUs (AMD EPYC, AMD EPYC 9755).", "r²SCAN+rVV10 points that relax a cluster, with the search for lower states (first steps chosen on PET-OMat-S v1.0.0, corrected to them), in the DFT code (74 atoms): 5,051 s on 16 vCPUs (Intel Xeon).", "RPBE points that relax a cluster, with the search for lower states, in the DFT code (74 atoms): 808 s on 16 vCPUs (AMD EPYC 9755).", "PBEsol points that relax a cluster, with the search for lower states, in the DFT code (74 atoms): 724 s on 16 vCPUs (Intel Xeon).", "r²SCAN+rVV10 single points of a cluster lifted off its slab, with the search for lower states, in the DFT code, 2 runs (6 atoms): 909 to 2,516 s each on 8 vCPUs (AMD EPYC 9755).", "RPBE points that relax a cluster, with the search for lower states (first steps chosen on PET-OMat-S v1.0.0, corrected to them), in the DFT code (74 atoms): 483 s on 16 vCPUs (AMD EPYC).", "PBEsol points that relax a cluster, with the search for lower states (first steps chosen on PET-OMat-S v1.0.0, corrected to them), in the DFT code (74 atoms): 988 s on 16 vCPUs (Intel Xeon)."]}